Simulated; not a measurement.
{"formula": "Cs2PoO3", "space_group": "P-3", "property": "Bader charges", "method": {"name": "r²SCAN+rVV10, with Bader's analysis of the density", "program": "our DFT code", "known_error": "In our tests on over 100 crystals, our DFT code's and VASP's mean charges of an element differed by 0.01 e in the median, and by about 0.3 e at most, in perchlorates, where our DFT code's match a calculation with all the electrons."}, "notes": ["A Bader charge is not an oxidation state: in a salt it's usually smaller, and in an alloy it also counts how the atoms share the space.", "Our own script averages the atoms' charges, and gives any maximum of the density on a bond between two like atoms of a non-metal or metalloid to those atoms.", "The values leave out spin–orbit coupling.", "The remaining notes are on the crystal's structure and ground state.", "Nearly all the compounds of Po from which the hull is built are copies of like elements' compounds, so a missing competing phase is likelier than usual."], "caution": "The crystal's structure or ground state is in some doubt; see the notes after the results.", "structure": {"cell": {"a": 6.814, "c": 7.714}, "sites": [["Cs", "1a", 0, 0, 0], ["Cs", "1b", 0, 0, 0.5], ["Cs", "2d", "1/3", "2/3", 0.1148], ["Po", "2d", "1/3", "2/3", 0.6329], ["O", "6g", 0.1087, 0.3897, 0.7541]], "relaxed_in": "r²SCAN+rVV10", "starting_structure": "a guess, made by putting other elements into another crystal's structure, with its cell estimated from like compounds, by learned potentials and a fit to DFT's volumes"}, "values": {"mean_charges_e": {"Cs": 0.85, "Po": 1.98, "O": -1.23}, "mean_basin_volumes_Å3": {"Cs": 35.0, "Po": 27.5, "O": 19.2}}, "ground_state": {"method": "r²SCAN+rVV10", "program": "our DFT code", "energy_above_hull_meV_per_atom": 0, "magnetic_order": "none"}, "notes_on_the_results": {"notes": ["The remaining notes are on the crystal's structure and ground state.", "Spin–orbit coupling narrows the gap in r²SCAN+rVV10 little, if at all. In our tests on such compounds of Pb, Bi or Po, that gap was typically 20 to 30% narrower than HSE06's, which may itself be too wide."]}, "run_times": {"this_property": ["Our DFT code, r²SCAN+rVV10 single point with Bader charges (12 atoms, 150 k-points): 12 s on 16 vCPUs (Intel Xeon)."]}}